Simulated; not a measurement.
{"property": "nucleation of a metal on a surface: a small cluster, flat against heaped", "metal": "Rh", "atoms": 5, "substrate": "bare monoclinic HfO₂(-111)", "series": ["Rh clusters on bare monoclinic HfO₂(-111), by the number of atoms", "Clusters of 5 atoms on bare monoclinic HfO₂(-111), by the metal", "Clusters of 5 Rh atoms, by the substrate"], "slab": "The slab was cut from the bulk crystal, with 3 trilayers, of which the lowest is held. Its back is bare and relaxed. Its cell has 108 atoms.", "method": "Plane-wave PAW DFT, with a dipole correction, a 2×2 k-mesh and 0.03 eV of Gaussian smearing, from which the energies are extrapolated to none. r²SCAN+rVV10 (cutoff 570 eV) chose the structures. PBEsol (510 eV) and rev-vdW-DF2 (510 eV) relaxed those again wherever they give a value, with no wider search. All are on r²SCAN+rVV10's lattice. In the DFT code each final energy had a search for lower electronic states with collinear spins, which doesn't try every magnetic order. There is no spin–orbit, zero-point or thermal term, and no vibrations were calculated. The free atom is in each method's lowest state, which needn't be the real atom's.", "search": "The learned potentials PET-MAD-S v1.6.0 and PET-OMat-S v1.0.0 (with D3) and a third one relaxed 510 random, grown and altered starts, and any that split or came within 4.3 Å of its periodic image was dropped. r²SCAN+rVV10 at 450 eV on a 1×1 k-mesh shifted off Γ began to relax 24 of their low structures, and went on with 8, of which 4 had the full settings. A potential also chose some of the relaxations' steps, but every structure here ends on DFT's own forces (at most 0.06 eV/Å, or 0.08 in the other relaxed methods).", "definitions": "A cluster is heaped if an atom sits on top of others, or stands over 1.2 Å above one and clearly further from the slab, so an upright one counts. Any other is called flat, and can be tilted, puckered or even three-dimensional. Either may be a saddle. One under which a bond of the slab has parted counts apart, as reacted. Reactions, alloying and defects weren't searched for. But for their difference, the energies are of the lower of flat and heaped, and a positive binding is a gain.", "known_errors": "This method missed our own marks against measurements. In r²SCAN+rVV10, dimers' binding on metals had a median error of 47% (0.09 eV; always guessing the measured median gives 34%), too strong in 6 of 14, with the right sign in 10 of 11 changes over 0.1 eV. Lone atoms' binding, nearly all on metals, had a median error of 26% (0.53 eV; always guessing the measured median gives 15%), too strong in 21 of 26, with the right sign in 48 of 62 changes over 0.1 eV. Whether the flat cluster of six is the lower gave the observed wetting in 50 of 59 pairs, and wrongly said 'wets' in 9 and 'does not wet' in 0, while guessing that metals alone are wetted gets 50. No nitride, silica or passivated face was among these. A search of twice the effort from another seed, on 25 random pairs of this sort, ended over 0.1 eV lower for 8 of 129 structures and as much higher for 1 (by at most 1.2 eV, or 11% of that one's binding against free atoms). It found 6 forms that the first hadn't, and missed 3. With a denser mesh (and a metal one layer thicker) or a wider sheet, the binding per atom of 12 clusters of four against free atoms moved by at most 0.09 eV (2%). Heaped less flat moved by at most 0.11 eV (10% of its mean size), but for one case whose new search missed the lowest heap, by 2.0 eV.", "doubts": ["Some of these results are doubtful; see the notes after them."], "energies_eV": {"heaped less flat, for the whole cluster (positive if flat is lower)": {"r²SCAN+rVV10": -1.12, "PBEsol": -1.47, "rev-vdW-DF2": -1.35}, "binding per atom, against lone adatoms": {"r²SCAN+rVV10": 1.2, "PBEsol": 1.4, "rev-vdW-DF2": 1.32}, "binding of the last atom, against a lone adatom": {"r²SCAN+rVV10": 1.83, "PBEsol": 2.02, "rev-vdW-DF2": 1.93}, "energy per atom over the bulk metal": {"r²SCAN+rVV10": 1.9, "PBEsol": 2.03, "rev-vdW-DF2": 1.92}, "binding per atom, against free atoms": {"r²SCAN+rVV10": 3.88, "PBEsol": 4.64, "rev-vdW-DF2": 4.2}, "binding against two clusters, of 3 and 2 atoms": {"r²SCAN+rVV10": 2.16, "PBEsol": 2.67, "rev-vdW-DF2": 2.73}}, "agreement_on_the_sign": {"heaped less flat, for the whole cluster (positive if flat is lower)": "all 3 methods agree", "binding per atom, against lone adatoms": "all 3 methods agree"}, "structures_in_r²SCAN+rVV10": {"surface_cell_ang": [[11.87, 0.0], [-4.94, 11.03]], "flat": {"shape": "planar", "raised_atoms": 0, "distances_between_neighbours_ang": [2.3, 2.38, 2.45, 2.49, 2.52, 2.63], "each_atom's_nearest_in_the_slab_ang": ["O 2.21, O 2.25", "O 2.20", "Hf 2.82, O 3.19, O 3.24", "O 2.02", "O 2.16"], "heights_over_the_clean_slab's_highest_atom_but_H_ang": [0.83, 1.35, 1.13, 1.16, 1.03], "largest_move_of_a_slab_atom_but_H_ang": 0.63, "bader_charge_e": 0.11, "atoms'_Hirshfeld_moments_muB": [1.0, 1.2, 0.7, 0.9, 0.9], "moment_of_the_cell_muB": 5.0, "highest_filled_and_lowest_empty_level_on_the_mesh_from_the_vacuum_eV": [-4.71, -3.96], "binding_within_the_cluster_lifted_off_and_frozen_eV": 11.38, "binding_of_that_frozen_cluster_to_the_slab_eV": 6.93, "distance_to_its_periodic_image_ang": 7.3, "atoms_from_its_middle_ang": ["Rh -0.16 -1.43 -0.27", "Rh -2.25 -0.17 0.25", "Rh 0.99 0.79 0.03", "Rh 2.42 -1.12 0.06", "Rh -1.00 1.92 -0.07"], "nearest_slab_atoms_ang": ["O 3.11 -0.97 -1.84", "O -0.14 3.62 -1.07", "O -3.41 -0.95 -1.45", "O -0.62 -3.44 -1.06", "O -0.99 -1.07 -2.33", "O -2.79 2.92 -1.59", "Hf -2.12 0.76 -2.25", "Hf 0.99 -0.45 -2.50", "O -0.23 1.34 -2.86", "Hf -2.28 -2.74 -2.02", "Hf 3.48 -3.01 -2.29", "O 2.92 2.90 -1.53", "Hf 1.07 2.90 -2.58", "O 1.42 -2.48 -3.04", "Hf 4.07 1.02 -1.96"]}, "heaped": {"shape": "three-dimensional", "raised_atoms": 1, "distances_between_neighbours_ang": [2.44, 2.45, 2.47, 2.49, 2.51, 2.52, 2.6, 2.61], "each_atom's_nearest_in_the_slab_ang": ["O 2.04", "O 2.22, O 2.35", "Hf 4.29", "O 2.15", "O 2.20"], "heights_over_the_clean_slab's_highest_atom_but_H_ang": [1.2, 0.85, 2.8, 1.06, 1.28], "largest_move_of_a_slab_atom_but_H_ang": 0.57, "bader_charge_e": 0.11, "atoms'_Hirshfeld_moments_muB": [0.9, 1.4, 0.8, 0.9, 0.8], "moment_of_the_cell_muB": 5.0, "highest_filled_and_lowest_empty_level_on_the_mesh_from_the_vacuum_eV": [-4.51, -3.98], "binding_within_the_cluster_lifted_off_and_frozen_eV": 12.63, "binding_of_that_frozen_cluster_to_the_slab_eV": 6.79, "distance_to_its_periodic_image_ang": 8.2, "atoms_from_its_middle_ang": ["Rh -0.03 -1.72 -0.24", "Rh -0.03 1.70 -0.59", "Rh 0.07 0.22 1.36", "Rh 1.85 -0.09 -0.37", "Rh -1.85 -0.11 -0.16"], "nearest_slab_atoms_ang": ["O -0.48 -3.33 -1.41", "O 3.14 -0.77 -1.96", "O -3.26 -0.65 -1.76", "O 0.04 3.76 -1.41", "O -0.12 1.54 -2.93", "Hf 0.99 -0.32 -2.79", "Hf -2.08 0.96 -2.61", "O -0.96 -0.90 -2.92", "Hf 1.25 3.12 -2.95", "Hf -2.11 -2.48 -2.36", "Hf 4.16 1.18 -2.30", "O -2.65 3.03 -2.01"]}}, "lone_adatom": {"binding_against_the_free_atom_eV": {"r²SCAN+rVV10": 2.69, "PBEsol": 3.24, "rev-vdW-DF2": 2.88}, "in_r²SCAN+rVV10": {"each_atom's_nearest_in_the_slab_ang": ["O 2.11, O 2.21"], "heights_over_the_clean_slab's_highest_atom_but_H_ang": [0.48], "largest_move_of_a_slab_atom_but_H_ang": 0.49, "bader_charge_e": 0.06, "atoms'_Hirshfeld_moments_muB": [0.9], "moment_of_the_cell_muB": 1.0, "highest_filled_and_lowest_empty_level_on_the_mesh_from_the_vacuum_eV": [-5.05, -3.24]}}, "free_atom's_unpaired_electrons": {"r²SCAN+rVV10": 3.0, "PBEsol": 3.0, "rev-vdW-DF2": 3.0, "HSE06+D3(BJ)": 3.0}, "bulk_metal_cohesive_energy_eV": {"r²SCAN+rVV10": 5.79, "PBEsol": 6.67, "rev-vdW-DF2": 6.11}, "clean_slab_in_r²SCAN+rVV10": {"band_edges_from_the_vacuum_on_a_2x2_mesh_through_Gamma_eV": [-6.84, -2.35]}, "other_runs": "Those of the lone adatom, the clean slab and the other references are in this pair's record of two atoms, and each smaller cluster's in its own.", "notes_on_the_results": {"doubts": ["With 1 Rh a reacted structure lies lower in r²SCAN+rVV10, so the intact ones that the energies use are only metastable.", "The program questioned the state or energy of the flat cluster of 4 in HSE06+D3(BJ) (unconfirmed_state)."]}, "run_times": ["relaxations with a learned potential, and not DFT, 5 runs (113 atoms): 2 to 22 s each on one shared H100.", "search for a cluster's structures on the learned potential PET-MAD-S v1.6.0 (113 atoms): 1,829 s on 8 vCPUs (AMD EPYC).", "search for a cluster's structures on the learned potential PET-OMat-S v1.0.0 (113 atoms): 596 s on 8 vCPUs (AMD EPYC).", "r²SCAN+rVV10 points of a first look at a cluster, in the DFT code, 12 runs (113 atoms): 281 to 1,375 s each on 8 vCPUs (AMD EPYC, Intel Xeon).", "r²SCAN+rVV10 points of a first look at a cluster (first steps chosen on PET-MAD-S v1.6.0, corrected to them), in the DFT code, 7 runs (113 atoms): 355 to 1,608 s each on 8 vCPUs (AMD EPYC, Intel Xeon).", "r²SCAN+rVV10 points of a first look at a cluster (first steps chosen on PET-OMat-S v1.0.0, corrected to them), in the DFT code, 5 runs (113 atoms): 449 to 984 s each on 8 vCPUs (AMD EPYC, Intel Xeon).", "r²SCAN+rVV10 points that relax a cluster (first steps chosen on PET-OMat-S v1.0.0, corrected to them), in the DFT code, 4 runs (113 atoms): 259 to 735 s each on 8 vCPUs (AMD EPYC).", "r²SCAN+rVV10 points that relax a cluster, in the DFT code, 2 runs (113 atoms): 579 to 1,468 s each on 8 vCPUs (AMD EPYC, Intel Xeon).", "r²SCAN+rVV10 points that relax a cluster (first steps chosen on PET-MAD-S v1.6.0, corrected to them), in the DFT code, 2 runs (113 atoms): 633 to 680 s each on 8 vCPUs (AMD EPYC, Intel Xeon).", "r²SCAN+rVV10 points that relax a cluster, with the search for lower states (first steps chosen on PET-OMat-S v1.0.0, corrected to them), in the DFT code, 3 runs (113 atoms): 2,495 to 3,946 s each on 16 vCPUs (Intel Xeon).", "r²SCAN+rVV10 points that relax a cluster, with the search for lower states (first steps chosen on PET-MAD-S v1.6.0, corrected to them), in the DFT code (113 atoms): 3,908 s on 16 vCPUs (AMD EPYC).", "PBEsol points that relax a cluster, with the search for lower states (first steps chosen on PET-OMat-S v1.0.0, corrected to them), in the DFT code, 2 runs (113 atoms): 1,174 to 1,317 s each on 16 vCPUs (Intel Xeon).", "rev-vdW-DF2 points that relax a cluster, with the search for lower states (first steps chosen on PET-OMat-S v1.0.0, corrected to them), in the DFT code, 2 runs (113 atoms): 702 to 1,797 s each on 16 vCPUs (AMD EPYC, Intel Xeon).", "r²SCAN+rVV10 single points of a cluster lifted off its slab, with the search for lower states, in the DFT code, 2 runs (5 atoms): 448 to 702 s each on 8 vCPUs (AMD EPYC, Intel Xeon)."]}